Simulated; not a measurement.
{"formula": "Mn3Ta2Se8", "space_group": "Pbam", "property": "band gap", "method": {"name": "HSE06, without phonons or spin–orbit coupling", "program": "dft", "known_error": "In our tests HSE06 and r²SCAN disagreed on which magnets are half-metals, as on Co₂MnSi and Co₂FeSi, and we have no test of one spin's gap against measurement."}, "notes": ["HSE06 exaggerates a metal's splitting of the spins, and can make a half-metal of one that really has no such gap, or no moments.", "The calculation keeps the crystal's symmetry, so it could miss a gap that needs orbitals or charges to order, or atoms to pair.", "Spin–orbit coupling, which is left out, can open a gap in a partly filled 4d or 5d shell.", "The remaining notes are on the crystal's structure and ground state.", "Without a U, r²SCAN can turn an insulating sulfide or selenide with moments into a metal, as r²SCAN did GaV₄S₈ in our tests, though most such metals had no gap in HSE06 either.", "r²SCAN can give a metal moments that are too large, or that the real one lacks, and can choose the wrong order."], "values": {"band_gap_eV": 0.0, "gap_of_one_spin_eV": 1.0}, "structure": {"cell": {"a": 11.19, "b": 15.518, "c": 3.484}, "sites": [["Mn", "2a", 0, 0, 0], ["Mn", "4g", 0.1487, 0.2746, 0], ["Ta", "4h", 0.1852, 0.8799, 0.5], ["Se", "4g", 0.0177, 0.8441, 0], ["Se", "4g", 0.2156, 1.0026, 0], ["Se", "4h", 0.0806, 0.3733, 0.5], ["Se", "4h", 0.2232, 0.714, 0.5]], "relaxed_in": "r²SCAN", "starting_structure": "a guess, made by putting other elements into another crystal's structure, and relaxing or resizing it with learned potentials"}, "ground_state": {"method": "r²SCAN", "program": "dft", "energy_above_hull_meV_per_atom": 63, "band_gap_eV": 0.0, "band_gap_with_spin_orbit_eV": 0.0, "magnetic_order": "ferrimagnetic"}, "notes_on_the_results": {"notes": ["It is a half-metal in HSE06: the majority spin has a gap of 1.00 eV, with the Fermi level about 0.6 eV above the gap's lower edge.", "In r²SCAN it is a half-metal too."]}, "run_times": {"this_property": ["HSE06 single point with band energies, 2 runs (26 atoms, 24 k-points, bands at 7 k-points, spin-polarised): 2.0 to 2.6 min each on 32 vCPUs (AMD EPYC).", "PBEsol+U single point, 4 runs (26 atoms, 6 k-points, spin-polarised): 52 to 77 s each on 4 vCPUs (AMD EPYC), summing to 4.0 min.", "PBEsol+U search for the lowest filling of the orbitals (26 atoms, 6 k-points, spin-polarised, light settings): 5.0 min on 4 vCPUs (AMD EPYC).", "Together these used 3.0 vCPU-hours."]}}